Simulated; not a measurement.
{"material": "C222₁ Y₃TaO₇(110) on P-3m1 HfSe₂(0001)", "family": "junctions of semiconductors and insulators", "design": {"substrate": "HfSe2", "film": "Y3TaO7", "fit": 1}, "method": "One abrupt interface between two stoichiometric slabs in vacuum, at 0 K, with the film strained to the substrate. Indices are on the axes of each space group's standard setting. Each crystal was relaxed beforehand in r²SCAN+rVV10 in VASP. The learned potential PET-MAD ranked its faces and endings, and with D3 chose the arrangement, and but for magnetic metals and some other magnets set the film's thinning and inner displacements and each slab's far face, which DFT holds as they are. r²SCAN+rVV10 in our DFT code (PAW, 480 eV, dipole correction) relaxed up to 6 Å on each side of the interface, and the same atoms of each slab alone, for up to three pairs of endings. The values are those of the pair with the highest work of separation less the cost of its two cuts, which is the potential's less what the bare slabs gain in DFT. Band edges are those of the unstrained bulk crystals in HSE06, plus any spin–orbit shift from r²SCAN in VASP, lined up by the atoms' potentials in each slab's middle, and followed to the interface along any field there.", "check_against_measurements": {"summary": "The valence offsets were compared with published measurements on 103 pairs, whatever face was measured, and the conduction offsets on 40, many of them derived from measured gaps. They were 0.91 and 0.93 eV off (root mean square). Half of the valence offsets were within 0.38 eV, but 19 missed by over 1 eV, and the worst by 3.9 eV. Sorted afterwards, those with a face that is said to be made neutral by a partly filled plane, or with a warning of a field, did no better than predicting no change, and those with a gap of over 6 eV were about 1.2 eV off. The work and the dipole are unchecked. About a fifth of the library was added after this comparison: most of its magnets, ordered alloys and semimetals, every crystal of over 24 atoms, and those with Pr, Nd or a noble gas.", "properties": {"valence offset": {"bar": "missed, with a mean error in a change of 0.92 eV, against a bar of 0.35 and 1.76 for predicting no change", "least_change_taken_as_resolved": "0.95 eV"}, "conduction offset": {"bar": "missed, with a mean error in a change of 0.70 eV, against a bar of 0.35 and 1.42 for predicting no change", "least_change_taken_as_resolved": "0.95 eV"}}}, "warnings": ["Nothing tests how far the two crystals would react in time, or whether this interface could be grown. Other faces, endings or oxygen contents can give very different values."], "caution": "Some of these results are doubtful; see the notes after them.", "substrate": {"formula": "HfSe2", "space_group": "P-3m1", "lattice_lengths_A": [3.755, 3.755, 6.19], "face": "(0001)", "cells_in_the_ending": 1, "outer_planes_before_relaxing": "Se, Hf at 1.6 Å", "on_the_relaxed_bare_face": "each element's outermost atom lies at a depth of 0.0 Å for Se and 1.6 Å for Hf", "hse06_gap_eV": 1.0, "r2scan_rvv10_gap_without_spin_orbit_coupling_eV": 0.78, "spin_orbit_coupling_included": true, "bare_ionisation_energy_eV": 5.86, "bare_electron_affinity_eV": 4.87}, "film": {"formula": "Y3TaO7", "space_group": "C222_1", "lattice_lengths_A": [7.451, 10.467, 7.424], "face": "(110)", "cells_in_the_ending": 1, "outer_planes_before_relaxing": "O, O₃ at 1.5 Å, Y₂Ta₂ at 1.9 Å, O₃ at 2.3 Å (the cut goes through a plane of O₂, and leaves it partly filled, with O)", "on_the_relaxed_bare_face": "each element's outermost atom lies at a depth of 0.0 Å for O, 1.5 Å for Ta and 1.6 Å for Y", "note": "The lattice lengths are the unstrained crystal's, and the bare levels the strained film's.", "hse06_gap_eV": 5.07, "r2scan_rvv10_gap_without_spin_orbit_coupling_eV": 4.06, "spin_orbit_coupling_included": true, "bare_ionisation_energy_eV": 7.8, "bare_electron_affinity_eV": 2.74}, "fit": "1 cell of Y₃TaO₇(110) on 4 of HfSe₂(0001), with [1-10] along [1-100], in 48.8 Å² and 114 atoms; the film is strained by +1.2% and +1.1% in the plane and −0.9% along its normal", "values": {"valence_offset_eV": -2.6, "conduction_offset_eV": 1.47, "work_of_separation_J_per_m2": 0.68, "shortest_distance_across_A": 2.01, "interface_dipole_eV": -0.66, "alignment": "straddling (type I), with the lower conduction edge in HfSe₂ and the higher valence edge in HfSe₂"}, "standard_errors": {}, "definitions": {"valence_offset_eV": "The film's valence edge less the substrate's.", "conduction_offset_eV": "The film's conduction edge less the substrate's.", "work_of_separation_J_per_m2": "The energy to part the interface into two relaxed slabs, with the film still strained.", "shortest_distance_across_A": "The shortest distance between an atom of the substrate and one of the film.", "interface_dipole_eV": "How far joining raises the film's levels against the substrate's, from where a common vacuum level puts them."}, "search": ["the learned potential PET-MAD, with D3's dispersion, relaxed 32 placings of 2 pairs of endings, and has a work of separation of 0.72 J/m² for this one", "HfSe₂ ends, before relaxing and in one cell of its face, in Se, Hf at 1.6 Å", "Y₃TaO₇ ends, before relaxing and in one cell of its face, in O, O₃ at 1.5 Å, Y₂Ta₂ at 1.9 Å, O₃ at 2.3 Å (the cut goes through a plane of O₂, and leaves it partly filled, with O)", "Y₃TaO₇ is chiral, and the search may have laid it in either hand"], "other_endings": ["in the same DFT with Y₃TaO₇ ending in O₃, Y₂ at 0.9 Å, Y₂ at 1.2 Å, O₃ at 1.9 Å (the cut goes through a plane of O₄, and leaves it partly filled, with O₃), which ranks 0.26 J/m² behind: valence offset −0.84 eV, conduction offset +3.22 eV, dipole +0.31 eV and work of separation 0.42 J/m², with a bare ionisation energy of 7.02 eV for Y₃TaO₇ and Y–Se nearest across (its joined cell's furthest atom, of O, moved 0.30 Å)"], "bonding": "shortest distance across 2.01 Å (O–Hf, the film's atom first); contacts within 1.17 times their covalent radii and 0.7 Å of both atoms' shortest: O–Hf 2.0 per nm² at 2.01 Å, Y–Se 4.1 per nm² at 3.07–3.15 Å, Ta–Se 2.0 per nm² at 3.20 Å", "structure": {"cell_A": [[0.0, 6.503, 0.0], [-7.51, 0.0, 0.0], [0.0, 0.0, 53.76]], "symbols": "Se Hf Se Se Hf Se Se Hf Se Se Hf Se Se Hf Se Se Hf Se Se Hf Se Se Hf Se Se Hf Se Se Hf Se Se Hf Se Se Hf Se Se Hf Se Se Hf Se Se Hf Se Se Hf Se O O O Y Y Y Y O O O O O O O Ta Y Y Ta O O O O O O O Y Y Y Y O O O O O O O Ta Y Y Ta O O O O O O O Y Y Y Y O O O O O O O Ta Y Y Ta O O O O", "substrate_atoms": 48, "positions_from_the_learned_potential_A": [[-1.88, 1.08, 6.57], [-3.76, 6.5, 8.12], [-3.76, 2.17, 9.67], [-1.88, 1.08, 12.78], [-3.75, -0.0, 14.33], [-3.75, 2.17, 15.89], [-1.88, 1.08, 18.97], [-3.75, -0.0, 20.52], [-3.75, 2.17, 22.08], [-1.87, 1.27, 25.32], [-3.73, 0.02, 26.63], [-3.97, 2.09, 28.35], [-3.76, 4.33, 6.57], [-5.64, 3.25, 8.12], [-5.63, 5.42, 9.67], [-3.75, 4.34, 12.78], [-5.63, 3.25, 14.33], [-5.63, 5.42, 15.89], [-3.75, 4.34, 18.97], [-5.63, 3.25, 20.52], [-5.63, 5.42, 22.08], [-3.51, 4.28, 25.36], [-5.58, 3.29, 26.54], [-5.63, 5.37, 28.2], [-5.63, 1.08, 6.57], [-0.0, 6.5, 8.12], [-0.0, 2.17, 9.67], [-5.63, 1.08, 12.78], [0.0, 0.0, 14.33], [-0.0, 2.17, 15.89], [-5.63, 1.08, 18.97], [0.0, 0.0, 20.52], [-0.0, 2.17, 22.08], [-5.55, 1.06, 25.03], [-7.47, 6.5, 26.51], [-7.11, 1.94, 28.17], [-0.0, 4.33, 6.57], [-1.88, 3.25, 8.12], [-1.88, 5.42, 9.67], [-0.0, 4.34, 12.78], [-1.88, 3.25, 14.33], [-1.88, 5.42, 15.89], [-0.0, 4.34, 18.97], [-1.88, 3.25, 20.52], [-1.88, 5.42, 22.08], [-0.13, 4.22, 25.3], [-1.77, 3.23, 27.52], [-1.82, 5.76, 28.32], [-4.64, 2.79, 47.19], [-6.5, 6.0, 47.03], [-2.85, 5.97, 46.82], [-6.42, 3.86, 46.49], [-4.69, 0.74, 46.35], [-0.91, 0.28, 46.02], [-3.07, 3.93, 46.11], [-6.69, 1.8, 45.46], [-2.54, 1.91, 45.49], [-0.73, 4.59, 45.25], [-4.98, 4.55, 45.1], [-1.12, 0.28, 43.71], [-2.8, 4.36, 43.63], [-4.4, 0.32, 43.74], [-4.65, 4.94, 43.24], [-6.52, 1.47, 43.28], [-2.72, 1.86, 43.31], [-0.9, 4.84, 43.26], [-0.67, 2.96, 42.82], [-6.53, 5.46, 42.86], [-4.85, 2.97, 42.78], [-1.19, 5.19, 41.37], [-4.46, 5.07, 41.29], [-6.54, 1.52, 41.08], [-2.79, 1.6, 41.02], [-6.59, 5.9, 40.46], [-4.66, 2.84, 40.41], [-0.9, 2.61, 40.1], [-2.82, 6.04, 40.05], [-6.53, 3.84, 39.49], [-2.76, 3.92, 39.43], [-0.72, 0.38, 39.23], [-4.95, 0.22, 39.13], [-1.08, 2.48, 37.73], [-2.78, 6.47, 37.64], [-4.36, 2.43, 37.61], [-4.65, 0.55, 37.26], [-6.49, 3.58, 37.25], [-2.73, 4.0, 37.25], [-0.9, 0.52, 37.24], [-0.62, 5.14, 36.91], [-6.53, 1.1, 36.86], [-4.85, 5.09, 36.77], [-1.19, 0.82, 35.35], [-4.46, 0.7, 35.27], [-6.57, 3.64, 35.08], [-2.77, 3.74, 35.02], [-6.61, 1.53, 34.42], [-4.67, 4.95, 34.45], [-0.9, 4.73, 34.06], [-2.8, 1.67, 34.05], [-6.48, 5.94, 33.41], [-2.85, 6.03, 33.36], [-0.75, 2.54, 33.24], [-4.88, 2.66, 33.25], [-1.05, 4.67, 31.76], [-2.8, 2.03, 31.71], [-4.25, 4.49, 31.14], [-4.7, 2.63, 31.39], [-6.5, 5.66, 31.18], [-2.73, 6.14, 31.21], [-0.91, 2.66, 31.22], [-0.56, 0.79, 31.02], [-6.52, 3.2, 30.98], [-4.95, 0.74, 31.05], [-1.63, 3.17, 29.54]], "relaxed_positions_A": [[-1.88, 1.08, 6.57], [-3.76, 6.5, 8.12], [-3.76, 2.17, 9.67], [-1.88, 1.08, 12.78], [-3.75, 0.0, 14.33], [-3.75, 2.17, 15.89], [-1.88, 1.08, 18.97], [-3.75, 0.0, 20.52], [-3.75, 2.17, 22.08], [-1.87, 1.27, 25.3], [-3.71, 0.0, 26.63], [-3.97, 2.08, 28.34], [-3.76, 4.33, 6.57], [-5.64, 3.25, 8.12], [-5.63, 5.42, 9.67], [-3.75, 4.34, 12.78], [-5.63, 3.25, 14.33], [-5.63, 5.42, 15.89], [-3.75, 4.34, 18.97], [-5.63, 3.25, 20.52], [-5.63, 5.42, 22.08], [-3.5, 4.27, 25.35], [-5.58, 3.27, 26.51], [-5.62, 5.36, 28.18], [-5.63, 1.08, 6.57], [-0.0, 6.5, 8.12], [-0.0, 2.17, 9.67], [-5.63, 1.08, 12.78], [0.0, 0.0, 14.33], [0.0, 2.17, 15.89], [-5.63, 1.08, 18.97], [0.0, 0.0, 20.52], [0.0, 2.17, 22.08], [-5.53, 1.04, 25.0], [-7.46, 6.51, 26.49], [-7.1, 1.94, 28.16], [-0.0, 4.33, 6.57], [-1.88, 3.25, 8.12], [-1.88, 5.42, 9.67], [0.0, 4.34, 12.78], [-1.88, 3.25, 14.33], [-1.88, 5.42, 15.89], [0.0, 4.34, 18.97], [-1.88, 3.25, 20.52], [-1.88, 5.42, 22.08], [-0.12, 4.22, 25.27], [-1.77, 3.22, 27.53], [-1.8, 5.74, 28.32], [-4.65, 2.8, 47.2], [-6.51, 6.01, 47.03], [-2.87, 5.98, 46.82], [-6.44, 3.87, 46.5], [-4.7, 0.75, 46.35], [-0.93, 0.29, 46.02], [-3.09, 3.94, 46.11], [-6.7, 1.81, 45.47], [-2.55, 1.92, 45.49], [-0.74, 4.6, 45.26], [-4.99, 4.56, 45.1], [-1.14, 0.28, 43.72], [-2.81, 4.37, 43.63], [-4.41, 0.33, 43.74], [-4.66, 4.94, 43.24], [-6.54, 1.48, 43.29], [-2.73, 1.87, 43.31], [-0.91, 4.84, 43.26], [-0.68, 2.97, 42.82], [-6.55, 5.47, 42.87], [-4.87, 2.98, 42.78], [-1.2, 5.2, 41.38], [-4.48, 5.08, 41.3], [-6.55, 1.53, 41.09], [-2.8, 1.61, 41.03], [-6.6, 5.91, 40.47], [-4.67, 2.85, 40.42], [-0.92, 2.61, 40.11], [-2.84, 6.05, 40.06], [-6.55, 3.84, 39.5], [-2.78, 3.93, 39.44], [-0.73, 0.38, 39.23], [-4.97, 0.22, 39.14], [-1.1, 2.49, 37.73], [-2.79, 6.48, 37.64], [-4.37, 2.44, 37.61], [-4.67, 0.55, 37.26], [-6.51, 3.58, 37.25], [-2.74, 4.0, 37.25], [-0.91, 0.53, 37.25], [-0.63, 5.15, 36.91], [-6.55, 1.11, 36.86], [-4.87, 5.1, 36.77], [-1.2, 0.83, 35.36], [-4.48, 0.7, 35.28], [-6.58, 3.64, 35.09], [-2.78, 3.75, 35.03], [-6.62, 1.53, 34.43], [-4.68, 4.95, 34.45], [-0.91, 4.73, 34.06], [-2.81, 1.68, 34.05], [-6.5, 5.94, 33.42], [-2.85, 6.04, 33.36], [-0.77, 2.54, 33.26], [-4.89, 2.65, 33.26], [-1.07, 4.66, 31.76], [-2.81, 2.04, 31.71], [-4.27, 4.5, 31.18], [-4.72, 2.63, 31.4], [-6.51, 5.66, 31.18], [-2.75, 6.15, 31.22], [-0.93, 2.67, 31.23], [-0.56, 0.8, 31.04], [-6.54, 3.2, 31.0], [-4.97, 0.75, 31.07], [-1.62, 3.16, 29.54]], "largest_force_eV_per_A": 0.033}, "notes_on_the_results": {"warnings": ["Y₃TaO₇'s bare levels, and so the dipole, are those of its partly filled plane, and may be far from a real surface's. So may the line-up, where the crystals hardly bond."]}, "run_times": ["structure search with the learned potential PET-MAD and D3 (114 atoms): 277 s on 16 vCPUs (AMD EPYC).", "r²SCAN+rVV10 potentials and edges of a bulk crystal in our DFT code, 2 runs (3 to 22 atoms): 3 to 15 s each on 16 vCPUs (AMD EPYC).", "HSE06 band edges of a bulk crystal in our DFT code (3 atoms): 6 s on 16 vCPUs (AMD EPYC).", "HSE06 band edges of a bulk crystal in our DFT code (22 atoms): 13 s on 60 vCPUs (AMD EPYC).", "r²SCAN+rVV10 relaxation of a slab in our DFT code, 5 runs (48 to 114 atoms): 50 to 806 s each on 16 vCPUs (Intel Xeon).", "r²SCAN+rVV10 single point of a slab in our DFT code, 5 runs (48 to 114 atoms): 64 to 375 s each on 16 vCPUs (Intel Xeon)."]}